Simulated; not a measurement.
{"step": "SiH2Br* → SiHBr* + H*", "face": "TiSi(210)", "method": "r²SCAN+rVV10 single points in two plane-wave PAW programs, our DFT code and VASP 6.6.1 (at 600 eV, mostly on its GW or hard potentials, with real-space projectors and from a rough start in RPBE), on a saddle and the minima on its two sides, as rev-vdW-DF2 made them from a learned potential's path. They share the slab of 64 atoms, the k-mesh and the smearing. Both values are without spin, so that they can be compared. rev-vdW-DF2 found no moment at the saddle, though r²SCAN may have a lower, magnetic state. The minima needn't be the lowest states of the reactants and products, and a star marks what is adsorbed. This tests the programs, and says nothing of the functional's own error.", "bonded": {"before": "Si to 1 Si and 2 Ti; H to 1 Ti; Br to 1 Ti", "top": "Si to 1 Si and 2 Ti; H to 1 Ti; Br to 1 Ti", "after": "Si to 1 Si and 2 Ti; H to 1 Si and 2 Ti; Br to 1 Ti"}, "top_above_the_minimum_before_it_eV": {"our DFT code": 0.242, "VASP": 0.243, "difference": "0.001 eV, 0.4% of their mean size"}, "top_above_the_minimum_after_it_eV": {"our DFT code": 0.133, "VASP": 0.131, "difference": "0.002 eV, 1.5% of their mean size"}, "run_times": ["r²SCAN+rVV10 single point on a slab in our DFT code, with a search for lower electronic states, 3 runs (68 atoms): 101 to 227 s each on 16 vCPUs (AMD EPYC, Intel Xeon)."]}